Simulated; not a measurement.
{"material": "Pnma NiGe(101) on C2/m AlNbO₄(110)", "family": "metals on semiconductors and insulators", "design": {"substrate": "AlNbO4", "film": "NiGe", "fit": 1}, "method": "One abrupt interface between two stoichiometric slabs in vacuum, at 0 K, with the film strained to the substrate. Indices are on the axes of each space group's standard setting. Each crystal was relaxed beforehand in r²SCAN+rVV10 in VASP. The learned potential PET-MAD ranked its faces and endings, and with D3 chose the arrangement, and but for magnetic metals and some other magnets set the film's thinning and inner displacements and each slab's far face, which DFT holds as they are. r²SCAN+rVV10 in our DFT code (PAW, 480 eV, dipole correction) relaxed up to 6 Å on each side of the interface, and the same atoms of each slab alone, for up to three pairs of endings. The values are those of the pair with the highest work of separation less the cost of its two cuts, which is the potential's less what the bare slabs gain in DFT. Band edges are those of the unstrained bulk crystals in HSE06, plus any spin–orbit shift from r²SCAN in VASP, lined up by the atoms' potentials in each slab's middle, and followed to the interface along any field there.", "check_against_measurements": {"summary": "The barriers were compared with published measurements on 249 pairs, whatever face was measured and with a pair's two barriers related by its measured gap, and were 0.45 eV off for electrons and 0.53 for holes (root mean square), with the largest misses on wide gaps. Their differences between two substrates under one metal beat predicting none, though for electrons only narrowly without the gaps of over 5 eV, but those between two metals on one substrate didn't: they were 0.44 eV off against 0.38, though 70% of those measured at 0.2 eV or more had the right sign. The works were compared with those of 62 pairs, mostly from liquid drops on ceramics or glass and then raised by 28% (the median by which the solid metals' calculated surface energies exceed their liquids' measured surface tensions), and were 0.76 J/m² too high on average, most of all on nitrides, SiC and diamond, and their differences were worse than predicting none (1.04 against 0.54 J/m²). The dipole is unchecked. Where two metals' barriers were calculated to differ by 0.65 eV or more, the measured difference was typically a third of that, so a ranking of metals is the calculation's, and may not hold in real contacts. The 25 electron barriers that were calculated at 0.6 eV or less, with 1.5 eV or more for holes, were 0.5 eV too low on average. About a fifth of the library was added after this comparison: most of its magnets, ordered alloys and semimetals, every crystal of over 24 atoms, and those with Pr, Nd or a noble gas. Eleven electron barriers with those metals, seven of them Cr's, were then 0.77 eV off, or 0.43 without Cr on BN, which was 2.2 eV too low. Three more were stopped unfinished.", "properties": {"electron barrier": {"bar": "missed, with an error in a change of substrate of 0.63 eV, against a bar of 0.40 and 1.31 for predicting no change", "least_change_taken_as_resolved": "0.65 eV"}, "hole barrier": {"bar": "missed, with an error in a change of substrate of 0.80 eV, against a bar of 0.40 and 1.71 for predicting no change", "least_change_taken_as_resolved": "0.8 eV"}}, "failed": {"a barrier's change between two metals on one substrate": "an error of 0.44 eV, against a bar of 0.40 and 0.38 for predicting no change", "work of separation": "an error in a change of 1.04 J/m², against a bar of 0.45 and 0.54 for predicting no change"}}, "known_limit": "Against measurements of liquid metals on crystals with a gap, this method's works of separation did worse than predicting no change. They are those of ideal, clean faces, and can be many times the measured ones, above all on diamond, SiC and nitrides. Our DFT code often warns that a k-mesh, which is shifted off Γ, lacks the crystal's symmetry. For 107 bulk crystals with that warning, the HSE06 gaps were within 0.1 eV of VASP's. Its effect on the slabs is untested.", "warnings": ["Nothing tests how far the two crystals would react in time, or whether this interface could be grown. Other faces, endings or oxygen contents can give very different values."], "substrate": {"formula": "AlNbO4", "space_group": "C2/m", "lattice_lengths_A": [12.107, 3.755, 6.469], "face": "(110)", "cells_in_the_ending": 1, "outer_planes_before_relaxing": "O, AlO at 0.4 Å, NbO₂ at 0.9 Å, NbO₂ at 1.6 Å", "on_the_relaxed_bare_face": "each element's outermost atom lies at a depth of 0.0 Å for O, 0.6 Å for Al and 0.9 Å for Nb", "hse06_gap_eV": 5.12, "r2scan_rvv10_gap_without_spin_orbit_coupling_eV": 4.04, "spin_orbit_coupling_included": true, "bare_ionisation_energy_eV": 8.38, "bare_electron_affinity_eV": 3.27}, "film": {"formula": "NiGe", "space_group": "Pnma", "lattice_lengths_A": [5.315, 3.426, 5.777], "face": "(101)", "cells_in_the_ending": 1, "outer_planes_before_relaxing": "Ni₂Ge, Ge at 0.8 Å, Ge at 1.6 Å, Ni₂Ge at 2.4 Å", "on_the_relaxed_bare_face": "each element's outermost atom lies at a depth of 0.0 Å for Ge and 0.2 Å for Ni", "note": "The lattice lengths are the unstrained crystal's, and the bare levels the strained film's.", "bare_work_function_eV": 4.72}, "fit": "3 cells of NiGe(101) on 2 of AlNbO₄(110), with [10-1] along [1-12], in 78.4 Å² and 216 atoms; the film is strained by +0.5% and −3.3% in the plane and +0.6% along its normal", "values": {"electron_barrier_eV": 1.47, "hole_barrier_eV": 3.65, "work_of_separation_J_per_m2": 1.26, "shortest_distance_across_A": 1.9, "interface_dipole_eV": -0.01}, "standard_errors": {}, "definitions": {"electron_barrier_eV": "The substrate's conduction edge less the Fermi level.", "hole_barrier_eV": "The Fermi level less the substrate's valence edge.", "work_of_separation_J_per_m2": "The energy to part the interface into two relaxed slabs, with the film still strained.", "shortest_distance_across_A": "The shortest distance between an atom of the substrate and one of the film.", "interface_dipole_eV": "How far joining raises the film's levels against the substrate's, from where a common vacuum level puts them."}, "search": ["the learned potential PET-MAD, with D3's dispersion, relaxed 32 placings of 2 pairs of endings, and has a work of separation of 1.31 J/m² for this one", "AlNbO₄ ends, before relaxing and in one cell of its face, in O, AlO at 0.4 Å, NbO₂ at 0.9 Å, NbO₂ at 1.6 Å", "NiGe ends, before relaxing and in one cell of its face, in Ni₂Ge, Ge at 0.8 Å, Ge at 1.6 Å, Ni₂Ge at 2.4 Å"], "other_endings": ["in the same DFT with NiGe ending in Ge, Ni₂Ge at 0.8 Å, Ni₂Ge at 2.3 Å, which ranks 0.35 J/m² behind: electron barrier 1.57 eV, hole barrier 3.55 eV, dipole +0.14 eV and work of separation 0.73 J/m², with a bare work function of 4.98 eV for NiGe and Ge–O nearest across (its joined cell's furthest atom, of Ge, moved 0.30 Å)"], "bonding": "shortest distance across 1.90 Å (Ni–O, the film's atom first); contacts within 1.17 times their covalent radii and 0.7 Å of both atoms' shortest: Ni–O 7.7 per nm² at 1.90–2.07 Å, Ge–Nb 3.8 per nm² at 2.84–3.29 Å", "structure": {"cell_A": [[-4.446, 6.187, 0.0], [-8.23, -6.187, 0.0], [0.0, 0.0, 46.08]], "symbols": "O O Al O Nb O O Nb O Al O O O O Al O Nb O O Nb O Al O O O O Al O Nb O O Nb O Al O O O O Al O Nb O O Nb O Al O O O O Al O Nb O O Nb O Al O O O O Al O Nb O O Nb O Al O O O O Al O Nb O O Nb O Al O O O O Al O Nb O O Nb O Al O O O O Al O Nb O O Nb O Al O O O O Al O Nb O O Nb O Al O O O O Al O Nb O O Nb O Al O O O O Al O Nb O O Nb O Al O O Ni Ni Ge Ge Ge Ge Ni Ni Ni Ni Ge Ge Ge Ge Ni Ni Ni Ni Ge Ge Ge Ge Ni Ni Ni Ni Ge Ge Ge Ge Ni Ni Ni Ni Ge Ge Ge Ge Ni Ni Ni Ni Ge Ge Ge Ge Ni Ni Ni Ni Ge Ge Ge Ge Ni Ni Ni Ni Ge Ge Ge Ge Ni Ni Ni Ni Ge Ge Ge Ge Ni Ni", "substrate_atoms": 144, "positions_from_the_learned_potential_A": [[-4.24, -0.03, 6.96], [-2.5, 2.09, 7.32], [-2.54, 0.16, 7.6], [-8.68, -1.7, 7.43], [-8.95, -3.45, 7.88], [-0.73, 0.46, 7.72], [-5.29, 2.18, 8.33], [-11.69, -0.09, 8.41], [-3.64, 4.31, 8.67], [-3.58, 2.52, 8.9], [-3.34, 0.59, 9.2], [-9.76, -3.37, 9.53], [-5.49, 0.34, 10.46], [-3.71, 2.53, 10.81], [-3.63, 0.57, 11.06], [-9.79, -1.23, 11.31], [-9.93, -3.01, 11.45], [-1.87, 0.88, 11.59], [-8.25, -3.59, 11.97], [-8.41, -5.88, 12.14], [-4.76, 4.71, 12.27], [-4.61, 2.89, 12.49], [-4.5, 0.94, 12.71], [-2.76, 3.11, 13.04], [-8.46, -5.49, 14.06], [-4.83, 2.86, 14.4], [-4.72, 0.91, 14.62], [-10.91, -0.9, 14.83], [-2.82, 3.5, 14.96], [-2.98, 1.21, 15.13], [-9.36, -3.25, 15.54], [-1.29, 0.64, 15.71], [-7.76, -1.14, 15.84], [-7.62, -2.96, 16.06], [-5.61, 1.28, 16.28], [-3.88, 3.45, 16.61], [-1.35, 1.03, 17.63], [-7.84, -2.98, 17.97], [-5.84, 1.25, 18.19], [-12.03, -0.56, 18.4], [-3.93, 3.84, 18.53], [-4.09, 1.55, 18.7], [-10.47, -2.91, 19.11], [-2.4, 0.98, 19.28], [-8.88, -0.8, 19.41], [-8.73, -2.61, 19.63], [-8.62, -4.56, 19.85], [-4.99, 3.79, 20.18], [-2.46, 1.37, 21.2], [-8.95, -2.64, 21.54], [-8.84, -4.59, 21.76], [-6.8, -0.22, 21.97], [-5.04, 4.18, 22.1], [-5.21, 1.88, 22.3], [-3.36, 3.61, 22.7], [-3.53, 1.32, 22.85], [-9.99, -0.45, 22.96], [-9.84, -2.26, 23.15], [-1.5, 1.97, 23.43], [-7.97, -2.04, 23.77], [-3.62, 1.6, 24.83], [-10.05, -2.28, 25.03], [-1.67, 1.93, 25.28], [-1.47, 0.16, 25.54], [-8.02, -1.62, 25.67], [-8.15, -3.91, 25.89], [-4.4, 3.97, 26.2], [-4.58, 1.77, 26.55], [-11.18, -0.06, 26.8], [-10.88, -1.9, 26.59], [-2.6, 2.36, 26.91], [-9.16, -1.74, 27.24], [-10.57, -0.03, 6.96], [-8.84, 2.09, 7.32], [-8.88, 0.16, 7.6], [-2.34, -1.7, 7.43], [-7.06, 2.74, 7.88], [-7.07, 0.46, 7.72], [-7.18, -4.01, 8.33], [-5.35, -0.09, 8.41], [-5.53, -1.88, 8.67], [-5.48, -3.66, 8.9], [-9.68, 0.59, 9.2], [-7.87, 2.82, 9.53], [-11.82, 0.34, 10.46], [-5.6, -3.66, 10.81], [-9.97, 0.57, 11.06], [-3.45, -1.23, 11.31], [-8.04, 3.18, 11.45], [-8.21, 0.88, 11.59], [-6.36, 2.6, 11.97], [-6.52, 0.3, 12.14], [-6.65, -1.48, 12.27], [-6.5, -3.3, 12.49], [-10.84, 0.94, 12.71], [-4.66, -3.07, 13.04], [-6.57, 0.69, 14.06], [-6.73, -3.32, 14.4], [-11.06, 0.91, 14.62], [-4.58, -0.9, 14.83], [-4.71, -2.68, 14.96], [-9.32, 1.21, 15.13], [-7.47, 2.94, 15.54], [-7.63, 0.64, 15.71], [-5.87, 5.05, 15.84], [-5.73, 3.23, 16.06], [-7.51, -4.9, 16.28], [-5.77, -2.73, 16.61], [-7.68, 1.03, 17.63], [-5.95, 3.2, 17.97], [-7.73, -4.93, 18.19], [-5.69, -0.56, 18.4], [-5.82, -2.34, 18.53], [-10.43, 1.55, 18.7], [-4.14, -2.91, 19.11], [-8.74, 0.98, 19.28], [-2.54, -0.8, 19.41], [-6.84, 3.57, 19.63], [-6.73, 1.62, 19.85], [-6.88, -2.39, 20.18], [-8.8, 1.37, 21.2], [-7.06, 3.54, 21.54], [-6.95, 1.59, 21.76], [-0.46, -0.22, 21.97], [-6.94, -2.0, 22.1], [-7.1, -4.3, 22.3], [-5.25, -2.58, 22.69], [-9.86, 1.33, 22.86], [-3.66, -0.46, 22.93], [-3.5, -2.26, 23.14], [-7.85, 1.96, 23.43], [-6.1, 4.14, 23.75], [-9.96, 1.67, 24.84], [-3.72, -2.26, 25.02], [-8.02, 1.95, 25.29], [-7.89, 0.17, 25.6], [-6.13, 4.56, 25.66], [-6.27, 2.27, 25.86], [-6.31, -2.17, 26.31], [-6.47, -4.4, 26.57], [-4.8, -0.08, 26.85], [-4.52, -1.88, 26.6], [-8.95, 2.45, 26.94], [-2.78, -1.65, 27.23], [-7.77, -5.58, 38.95], [-8.6, -1.49, 38.88], [-10.91, -1.26, 39.12], [-9.05, -3.75, 38.37], [-6.51, -4.4, 37.45], [-9.14, -0.68, 36.79], [-11.44, -0.45, 36.62], [-7.81, -2.56, 36.6], [-10.15, -2.22, 35.17], [-6.51, -4.34, 35.11], [-8.83, -4.08, 35.04], [-11.46, -0.37, 34.32], [-8.89, -1.04, 33.57], [-7.11, -3.52, 32.84], [-9.4, -3.25, 32.71], [-10.22, 0.81, 32.69], [-8.06, -5.03, 31.18], [-8.9, -1.0, 31.28], [-11.22, -0.72, 31.07], [-9.43, -3.23, 30.36], [-6.9, -3.83, 29.38], [-9.4, -0.07, 29.15], [-11.7, 0.04, 28.79], [-8.2, -1.96, 28.86], [-2.28, -1.46, 38.95], [-3.11, 2.64, 38.88], [-5.43, 2.87, 39.12], [-3.57, 0.38, 38.37], [-1.02, -0.28, 37.45], [-3.66, 3.45, 36.79], [-5.96, 3.68, 36.62], [-2.33, 1.57, 36.6], [-4.66, 1.9, 35.17], [-1.03, -0.22, 35.11], [-3.35, 0.04, 35.04], [-5.97, 3.75, 34.32], [-3.4, 3.08, 33.56], [-1.56, 0.63, 32.81], [-3.9, 0.86, 32.76], [-4.71, 4.94, 32.69], [-2.58, -0.88, 31.28], [-3.41, 3.16, 31.24], [-5.75, 3.41, 31.11], [-3.88, 0.93, 30.44], [-1.34, 0.3, 29.42], [-4.13, 3.96, 29.07], [-6.44, 4.21, 28.96], [-2.81, 2.09, 28.79], [-5.02, -3.52, 38.95], [-5.85, 0.58, 38.88], [-8.17, 0.8, 39.12], [-6.31, -1.69, 38.37], [-3.77, -2.34, 37.45], [-6.4, 1.39, 36.79], [-8.7, 1.61, 36.62], [-5.07, -0.49, 36.6], [-7.41, -0.16, 35.17], [-3.77, -2.28, 35.11], [-6.09, -2.02, 35.04], [-8.71, 1.69, 34.32], [-6.14, 1.0, 33.55], [-4.36, -1.47, 32.81], [-6.66, -1.2, 32.7], [-7.46, 2.87, 32.71], [-5.44, -3.05, 31.24], [-6.13, 1.07, 31.22], [-8.45, 1.36, 31.14], [-6.66, -1.13, 30.33], [-4.19, -1.78, 29.71], [-6.64, 1.9, 28.95], [-8.97, 2.17, 28.88], [-5.27, 0.12, 28.76]], "relaxed_positions_A": [[-4.24, -0.03, 6.96], [-2.5, 2.09, 7.32], [-2.54, 0.16, 7.6], [-8.68, -1.7, 7.43], [-8.95, -3.45, 7.88], [-0.73, 0.46, 7.72], [-5.29, 2.18, 8.33], [-11.69, -0.09, 8.41], [-3.64, 4.31, 8.67], [-3.58, 2.52, 8.9], [-3.34, 0.59, 9.2], [-9.76, -3.37, 9.53], [-5.49, 0.34, 10.46], [-3.71, 2.53, 10.81], [-3.63, 0.57, 11.06], [-9.79, -1.23, 11.31], [-9.93, -3.01, 11.45], [-1.87, 0.88, 11.59], [-8.25, -3.59, 11.97], [-8.41, -5.88, 12.14], [-4.76, 4.71, 12.27], [-4.61, 2.89, 12.49], [-4.5, 0.94, 12.71], [-2.76, 3.11, 13.04], [-8.46, -5.49, 14.06], [-4.83, 2.86, 14.4], [-4.72, 0.91, 14.62], [-10.91, -0.9, 14.83], [-2.82, 3.5, 14.96], [-2.98, 1.21, 15.13], [-9.36, -3.25, 15.54], [-1.29, 0.64, 15.71], [-7.76, -1.14, 15.84], [-7.62, -2.96, 16.06], [-5.61, 1.28, 16.28], [-3.88, 3.45, 16.61], [-1.35, 1.03, 17.63], [-7.84, -2.98, 17.97], [-5.84, 1.25, 18.19], [-12.03, -0.56, 18.4], [-3.93, 3.84, 18.53], [-4.09, 1.55, 18.7], [-10.47, -2.91, 19.11], [-2.4, 0.98, 19.28], [-8.88, -0.8, 19.41], [-8.73, -2.61, 19.63], [-8.62, -4.56, 19.85], [-4.99, 3.79, 20.18], [-2.46, 1.37, 21.2], [-8.95, -2.64, 21.54], [-8.84, -4.59, 21.76], [-6.8, -0.22, 21.97], [-5.04, 4.18, 22.1], [-5.21, 1.89, 22.29], [-3.36, 3.61, 22.69], [-3.53, 1.33, 22.88], [-9.99, -0.45, 22.95], [-9.84, -2.26, 23.16], [-1.5, 1.97, 23.42], [-7.98, -2.02, 23.75], [-3.61, 1.6, 24.84], [-10.05, -2.27, 25.02], [-1.68, 1.92, 25.29], [-1.46, 0.14, 25.52], [-8.03, -1.63, 25.68], [-8.15, -3.9, 25.87], [-4.39, 3.96, 26.21], [-4.58, 1.78, 26.61], [-11.15, -0.06, 26.74], [-10.88, -1.89, 26.57], [-2.58, 2.36, 26.92], [-9.16, -1.75, 27.22], [-10.57, -0.03, 6.96], [-8.84, 2.09, 7.32], [-8.88, 0.16, 7.6], [-2.34, -1.7, 7.43], [-7.06, 2.74, 7.88], [-7.07, 0.46, 7.72], [-7.18, -4.01, 8.33], [-5.35, -0.09, 8.41], [-5.53, -1.88, 8.67], [-5.48, -3.66, 8.9], [-9.68, 0.59, 9.2], [-7.87, 2.82, 9.53], [-11.82, 0.34, 10.46], [-5.6, -3.66, 10.81], [-9.97, 0.57, 11.06], [-3.45, -1.23, 11.31], [-8.04, 3.18, 11.45], [-8.21, 0.88, 11.59], [-6.36, 2.6, 11.97], [-6.52, 0.3, 12.14], [-6.65, -1.48, 12.27], [-6.5, -3.3, 12.49], [-10.84, 0.94, 12.71], [-4.66, -3.07, 13.04], [-6.57, 0.69, 14.06], [-6.73, -3.32, 14.4], [-11.06, 0.91, 14.62], [-4.58, -0.9, 14.83], [-4.71, -2.68, 14.96], [-9.32, 1.21, 15.13], [-7.47, 2.94, 15.54], [-7.63, 0.64, 15.71], [-5.87, 5.05, 15.84], [-5.73, 3.23, 16.06], [-7.51, -4.9, 16.28], [-5.77, -2.73, 16.61], [-7.68, 1.03, 17.63], [-5.95, 3.2, 17.97], [-7.73, -4.93, 18.19], [-5.69, -0.56, 18.4], [-5.82, -2.34, 18.53], [-10.43, 1.55, 18.7], [-4.14, -2.91, 19.11], [-8.74, 0.98, 19.28], [-2.54, -0.8, 19.41], [-6.84, 3.57, 19.63], [-6.73, 1.62, 19.85], [-6.88, -2.39, 20.18], [-8.8, 1.37, 21.2], [-7.06, 3.54, 21.54], [-6.95, 1.59, 21.76], [-0.46, -0.22, 21.97], [-6.94, -2.0, 22.1], [-7.1, -4.29, 22.29], [-5.25, -2.57, 22.68], [-9.86, 1.34, 22.89], [-3.66, -0.45, 22.93], [-3.49, -2.25, 23.15], [-7.84, 1.97, 23.43], [-6.1, 4.15, 23.74], [-9.93, 1.68, 24.83], [-3.71, -2.25, 25.02], [-8.03, 1.95, 25.3], [-7.88, 0.16, 25.59], [-6.13, 4.55, 25.67], [-6.27, 2.28, 25.88], [-6.3, -2.17, 26.26], [-6.49, -4.39, 26.59], [-4.8, -0.08, 26.86], [-4.53, -1.87, 26.59], [-8.96, 2.45, 26.94], [-2.79, -1.65, 27.22], [-7.75, -5.6, 38.95], [-8.59, -1.5, 38.88], [-10.9, -1.27, 39.12], [-9.04, -3.76, 38.37], [-6.5, -4.42, 37.45], [-9.13, -0.69, 36.79], [-11.43, -0.46, 36.62], [-7.8, -2.57, 36.59], [-10.14, -2.24, 35.17], [-6.5, -4.36, 35.11], [-8.82, -4.1, 35.04], [-11.45, -0.39, 34.32], [-8.89, -1.03, 33.58], [-7.11, -3.52, 32.88], [-9.42, -3.23, 32.74], [-10.22, 0.8, 32.68], [-8.02, -5.03, 31.22], [-8.89, -1.02, 31.28], [-11.22, -0.74, 31.04], [-9.41, -3.25, 30.38], [-6.93, -3.86, 29.34], [-9.39, -0.05, 29.17], [-11.7, -0.01, 28.73], [-8.24, -1.95, 28.88], [-2.27, -1.47, 38.95], [-3.1, 2.62, 38.88], [-5.42, 2.85, 39.12], [-3.56, 0.36, 38.37], [-1.01, -0.29, 37.45], [-3.65, 3.43, 36.79], [-5.95, 3.66, 36.62], [-2.32, 1.55, 36.59], [-4.65, 1.89, 35.17], [-1.01, -0.23, 35.11], [-3.33, 0.03, 35.04], [-5.96, 3.73, 34.32], [-3.41, 3.08, 33.56], [-1.55, 0.63, 32.83], [-3.89, 0.86, 32.74], [-4.71, 4.94, 32.67], [-2.59, -0.89, 31.28], [-3.42, 3.13, 31.23], [-5.76, 3.4, 31.11], [-3.88, 0.9, 30.4], [-1.3, 0.32, 29.47], [-4.14, 3.94, 29.05], [-6.44, 4.25, 28.97], [-2.78, 2.11, 28.81], [-5.01, -3.54, 38.95], [-5.84, 0.56, 38.88], [-8.16, 0.79, 39.12], [-6.3, -1.7, 38.37], [-3.76, -2.35, 37.45], [-6.39, 1.37, 36.79], [-8.69, 1.6, 36.62], [-5.06, -0.51, 36.59], [-7.4, -0.17, 35.17], [-3.76, -2.29, 35.11], [-6.08, -2.04, 35.04], [-8.7, 1.67, 34.32], [-6.13, 1.0, 33.55], [-4.36, -1.47, 32.82], [-6.66, -1.2, 32.7], [-7.47, 2.88, 32.72], [-5.48, -3.1, 31.21], [-6.11, 1.06, 31.23], [-8.43, 1.35, 31.14], [-6.67, -1.14, 30.32], [-4.19, -1.81, 29.73], [-6.66, 1.9, 28.97], [-8.97, 2.19, 28.88], [-5.31, 0.07, 28.76]], "largest_force_eV_per_A": 0.022}, "run_times": ["structure search with the learned potential PET-MAD and D3 (216 atoms): 619 s on 16 vCPUs (AMD EPYC).", "r²SCAN+rVV10 potentials and edges of a bulk crystal in our DFT code (12 atoms): 6 s on 16 vCPUs (AMD EPYC).", "HSE06 band edges of a bulk crystal in our DFT code (12 atoms): 10 s on 16 vCPUs (AMD EPYC).", "r²SCAN+rVV10 relaxation of a slab in our DFT code, 5 runs (72 to 216 atoms): 52 to 797 s each on 16 vCPUs (AMD EPYC, Intel Xeon).", "r²SCAN+rVV10 single point of a slab in our DFT code, 2 runs (216 atoms): 281 to 292 s each on 60 vCPUs (Intel Xeon).", "r²SCAN+rVV10 single point of a slab in our DFT code, 3 runs (72 to 144 atoms): 93 to 181 s each on 16 vCPUs (AMD EPYC, Intel Xeon)."]}